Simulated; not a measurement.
{"material": "Fm-3m Pd(100) on I4/mmm Ba₂ZrS₄(001)", "family": "metals on semiconductors and insulators", "design": {"substrate": "Ba2ZrS4", "film": "Pd", "fit": 1}, "method": "One abrupt interface between two stoichiometric slabs in vacuum, at 0 K, with the film strained to the substrate. Indices are on the axes of each space group's standard setting. Each crystal was relaxed beforehand in r²SCAN+rVV10 in VASP. The learned potential PET-MAD ranked its faces and endings, and with D3 chose the arrangement, and but for magnetic metals and some other magnets set the film's thinning and inner displacements and each slab's far face, which DFT holds as they are. r²SCAN+rVV10 in our DFT code (PAW, 480 eV, dipole correction) relaxed up to 6 Å on each side of the interface, and the same atoms of each slab alone, for up to three pairs of endings. The values are those of the pair with the highest work of separation less the cost of its two cuts, which is the potential's less what the bare slabs gain in DFT. Band edges are those of the unstrained bulk crystals in HSE06, plus any spin–orbit shift from r²SCAN in VASP, lined up by the atoms' potentials in each slab's middle, and followed to the interface along any field there.", "check_against_measurements": {"summary": "The barriers were compared with published measurements on 249 pairs, whatever face was measured and with a pair's two barriers related by its measured gap, and were 0.45 eV off for electrons and 0.53 for holes (root mean square), with the largest misses on wide gaps. Their differences between two substrates under one metal beat predicting none, though for electrons only narrowly without the gaps of over 5 eV, but those between two metals on one substrate didn't: they were 0.44 eV off against 0.38, though 70% of those measured at 0.2 eV or more had the right sign. The works were compared with those of 62 pairs, mostly from liquid drops on ceramics or glass and then raised by 28% (the median by which the solid metals' calculated surface energies exceed their liquids' measured surface tensions), and were 0.76 J/m² too high on average, most of all on nitrides, SiC and diamond, and their differences were worse than predicting none (1.04 against 0.54 J/m²). The dipole is unchecked. Where two metals' barriers were calculated to differ by 0.65 eV or more, the measured difference was typically a third of that, so a ranking of metals is the calculation's, and may not hold in real contacts. The 25 electron barriers that were calculated at 0.6 eV or less, with 1.5 eV or more for holes, were 0.5 eV too low on average. About a fifth of the library was added after this comparison: most of its magnets, ordered alloys and semimetals, every crystal of over 24 atoms, and those with Pr, Nd or a noble gas. Eleven electron barriers with those metals, seven of them Cr's, were then 0.77 eV off, or 0.43 without Cr on BN, which was 2.2 eV too low. Three more were stopped unfinished.", "properties": {"electron barrier": {"bar": "missed, with an error in a change of substrate of 0.63 eV, against a bar of 0.40 and 1.31 for predicting no change", "least_change_taken_as_resolved": "0.65 eV"}, "hole barrier": {"bar": "missed, with an error in a change of substrate of 0.80 eV, against a bar of 0.40 and 1.71 for predicting no change", "least_change_taken_as_resolved": "0.8 eV"}}, "failed": {"a barrier's change between two metals on one substrate": "an error of 0.44 eV, against a bar of 0.40 and 0.38 for predicting no change", "work of separation": "an error in a change of 1.04 J/m², against a bar of 0.45 and 0.54 for predicting no change"}}, "known_limit": "Against measurements of liquid metals on crystals with a gap, this method's works of separation did worse than predicting no change. They are those of ideal, clean faces, and can be many times the measured ones, above all on diamond, SiC and nitrides. Our DFT code often warns that a k-mesh, which is shifted off Γ, lacks the crystal's symmetry. For 107 bulk crystals with that warning, the HSE06 gaps were within 0.1 eV of VASP's. Its effect on the slabs is untested.", "warnings": ["Nothing tests how far the two crystals would react in time, or whether this interface could be grown. Other faces, endings or oxygen contents can give very different values."], "caution": "Some of these results are doubtful; see the notes after them.", "substrate": {"formula": "Ba2ZrS4", "space_group": "I4/mmm", "lattice_lengths_A": [4.958, 4.958, 15.764], "face": "(001)", "cells_in_the_ending": 1, "outer_planes_before_relaxing": "S, Ba at 0.3 Å, ZrS₂ at 2.6 Å", "on_the_relaxed_bare_face": "each element's outermost atom lies at a depth of 0.0 Å for S, 0.4 Å for Ba and 2.5 Å for Zr", "hse06_gap_eV": 1.36, "r2scan_rvv10_gap_without_spin_orbit_coupling_eV": 0.9, "spin_orbit_coupling_included": true, "bare_ionisation_energy_eV": 4.92, "bare_electron_affinity_eV": 3.56}, "film": {"formula": "Pd", "space_group": "Fm-3m", "lattice_lengths_A": [3.897, 3.897, 3.897], "face": "(100)", "cells_in_the_ending": 1, "outer_planes_before_relaxing": "Pd, Pd at 1.9 Å", "note": "The lattice lengths are the unstrained crystal's, and the bare levels the strained film's.", "bare_work_function_eV": 5.19}, "fit": "13 cells of Pd(100) on 4 of Ba₂ZrS₄(001), with [05-1] along [010], in 98.3 Å² and 162 atoms; the film is strained by −0.2% and −0.2% in the plane and +0.4% along its normal", "values": {"electron_barrier_eV": -0.27, "hole_barrier_eV": 1.63, "work_of_separation_J_per_m2": 1.69, "shortest_distance_across_A": 2.25, "interface_dipole_eV": 1.89}, "standard_errors": {"electron_barrier_eV": 0.27, "hole_barrier_eV": 0.27, "interface_dipole_eV": 0.27}, "definitions": {"electron_barrier_eV": "The substrate's conduction edge less the Fermi level.", "hole_barrier_eV": "The Fermi level less the substrate's valence edge.", "work_of_separation_J_per_m2": "The energy to part the interface into two relaxed slabs, with the film still strained.", "shortest_distance_across_A": "The shortest distance between an atom of the substrate and one of the film.", "interface_dipole_eV": "How far joining raises the film's levels against the substrate's, from where a common vacuum level puts them.", "standard_errors": "Rough allowances for tied endings, a field in a slab, charge in r²SCAN's bands or a semimetal's gap on the k-mesh. They aren't statistical, and leave out the method's own error."}, "search": ["the learned potential PET-MAD, with D3's dispersion, relaxed 32 placings, and has a work of separation of 1.73 J/m² for this one", "Ba₂ZrS₄ ends, before relaxing and in one cell of its face, in S, Ba at 0.3 Å, ZrS₂ at 2.6 Å"], "other_endings": [], "bonding": "shortest distance across 2.25 Å (Pd–S, the film's atom first); contacts within 1.17 times their covalent radii and 0.7 Å of both atoms' shortest: Pd–S 9.2 per nm² at 2.25–2.40 Å, Pd–Ba 4.1 per nm² at 2.84–2.86 Å", "structure": {"cell_A": [[9.917, 0.0, 0.0], [0.0, 9.917, 0.0], [0.0, 0.0, 46.08]], "symbols": "S Ba Zr S S Ba S S Ba Zr S S Ba S S Ba Zr S S Ba S S Ba Zr S S Ba S S Ba Zr S S Ba S S Ba Zr S S Ba S S Ba Zr S S Ba S S Ba Zr S S Ba S S Ba Zr S S Ba S S Ba Zr S S Ba S S Ba Zr S S Ba S S Ba Zr S S Ba S Pd Pd Pd Pd Pd Pd Pd Pd Pd Pd Pd Pd Pd Pd Pd Pd Pd Pd Pd Pd Pd Pd Pd Pd Pd Pd Pd Pd Pd Pd Pd Pd Pd Pd Pd Pd Pd Pd Pd Pd Pd Pd Pd Pd Pd Pd Pd Pd Pd Pd Pd Pd Pd Pd Pd Pd Pd Pd Pd Pd Pd Pd Pd Pd Pd Pd Pd Pd Pd Pd Pd Pd Pd Pd Pd Pd Pd Pd", "substrate_atoms": 84, "positions_from_the_learned_potential_A": [[4.95, 4.95, 6.69], [2.49, 2.48, 7.13], [4.96, 4.96, 9.23], [2.48, 4.96, 9.26], [4.96, 2.48, 9.26], [2.48, 2.48, 11.5], [0.0, 0.0, 11.84], [2.48, 2.48, 14.57], [0.0, 0.0, 14.91], [2.48, 2.48, 17.15], [4.96, 2.48, 17.15], [2.48, 4.96, 17.15], [4.96, 4.96, 19.38], [2.48, 2.48, 19.72], [4.96, 4.96, 22.45], [2.48, 2.48, 22.79], [9.92, 9.91, 25.01], [2.46, 9.91, 24.96], [9.9, 2.51, 25.14], [2.54, 2.37, 27.13], [9.9, 9.91, 27.67], [4.95, 9.91, 6.69], [2.49, 7.44, 7.13], [4.96, 9.91, 9.23], [2.48, 9.91, 9.26], [4.96, 7.44, 9.26], [2.48, 7.44, 11.5], [0.0, 4.96, 11.84], [2.48, 7.44, 14.57], [0.0, 4.96, 14.91], [2.48, 7.44, 17.15], [4.96, 7.44, 17.15], [2.48, 9.92, 17.15], [4.96, 9.92, 19.38], [2.48, 7.44, 19.72], [4.96, 9.92, 22.45], [2.48, 7.44, 22.79], [9.91, 4.96, 24.86], [2.45, 4.94, 25.14], [0.02, 7.4, 25.14], [2.6, 7.5, 27.13], [9.88, 4.93, 28.3], [9.91, 4.95, 6.69], [7.44, 2.48, 7.13], [0.0, 4.96, 9.23], [7.44, 4.96, 9.26], [0.01, 2.48, 9.26], [7.44, 2.48, 11.5], [4.96, 0.0, 11.84], [7.44, 2.48, 14.57], [4.96, 0.0, 14.91], [7.44, 2.48, 17.15], [9.92, 2.48, 17.15], [7.44, 4.96, 17.15], [9.92, 4.96, 19.38], [7.44, 2.48, 19.72], [9.92, 4.96, 22.45], [7.44, 2.48, 22.79], [4.96, 9.92, 24.98], [7.45, 0.01, 24.95], [4.95, 2.49, 24.95], [7.33, 2.43, 27.13], [4.98, 0.02, 27.46], [9.91, 9.91, 6.69], [7.44, 7.44, 7.13], [0.0, 9.91, 9.23], [7.44, 9.91, 9.26], [0.01, 7.44, 9.26], [7.44, 7.44, 11.5], [4.96, 4.96, 11.84], [7.44, 7.44, 14.57], [4.96, 4.96, 14.91], [7.44, 7.44, 17.15], [9.92, 7.44, 17.15], [7.44, 9.92, 17.15], [9.92, 9.92, 19.38], [7.44, 7.44, 19.72], [9.92, 9.92, 22.45], [7.44, 7.44, 22.79], [4.96, 4.95, 25.01], [7.47, 4.98, 25.14], [4.97, 7.42, 24.96], [7.38, 7.56, 27.13], [4.95, 4.94, 27.67], [8.34, 2.64, 39.39], [8.73, 0.73, 37.46], [8.34, 2.64, 35.53], [8.74, 0.74, 33.6], [8.36, 2.64, 31.63], [8.7, 0.75, 29.57], [2.24, 3.4, 39.39], [2.62, 1.49, 37.46], [2.24, 3.4, 35.53], [2.61, 1.5, 33.58], [2.24, 3.41, 31.63], [2.63, 1.45, 29.81], [9.87, 4.92, 39.39], [0.33, 3.02, 37.46], [9.87, 4.93, 35.53], [0.33, 3.03, 33.58], [9.87, 4.92, 31.62], [0.33, 2.99, 29.59], [6.06, 4.16, 39.39], [6.44, 2.26, 37.46], [6.06, 4.16, 35.53], [6.44, 2.27, 33.58], [6.07, 4.2, 31.62], [6.4, 2.24, 29.81], [3.77, 5.69, 39.39], [4.15, 3.78, 37.46], [3.77, 5.69, 35.53], [4.14, 3.8, 33.6], [3.76, 5.64, 31.62], [4.14, 3.76, 29.57], [1.48, 7.21, 39.39], [1.86, 5.31, 37.46], [1.48, 7.21, 35.53], [1.85, 5.3, 33.58], [1.47, 7.21, 31.63], [1.9, 5.29, 29.59], [9.11, 8.74, 39.39], [9.49, 6.83, 37.46], [9.11, 8.74, 35.53], [9.5, 6.83, 33.58], [9.16, 8.73, 31.62], [9.51, 6.86, 29.6], [7.58, 6.45, 39.39], [7.96, 4.54, 37.46], [7.58, 6.45, 35.53], [7.97, 4.55, 33.58], [7.59, 6.44, 31.63], [7.93, 4.56, 29.6], [5.29, 7.98, 39.39], [5.67, 6.07, 37.46], [5.29, 7.98, 35.53], [5.68, 6.06, 33.6], [5.31, 7.95, 31.69], [5.7, 6.12, 29.57], [3.0, 9.5, 39.39], [3.39, 7.6, 37.46], [3.0, 9.5, 35.53], [3.38, 7.58, 33.59], [2.98, 9.49, 31.69], [3.42, 7.59, 29.82], [0.72, 1.11, 39.39], [1.1, 9.12, 37.46], [0.72, 1.11, 35.53], [1.09, 9.12, 33.6], [0.68, 1.13, 31.62], [1.14, 9.11, 29.57], [6.82, 0.35, 39.39], [7.2, 8.36, 37.46], [6.82, 0.35, 35.53], [7.22, 8.36, 33.58], [6.85, 0.37, 31.69], [7.2, 8.4, 29.82], [4.53, 1.87, 39.39], [4.91, 9.88, 37.46], [4.53, 1.87, 35.53], [4.91, 9.88, 33.61], [4.52, 1.9, 31.69], [4.9, 9.87, 29.7]], "relaxed_positions_A": [[4.95, 4.95, 6.69], [2.49, 2.48, 7.13], [4.96, 4.96, 9.23], [2.48, 4.96, 9.26], [4.96, 2.48, 9.26], [2.48, 2.48, 11.5], [0.0, 0.0, 11.84], [2.48, 2.48, 14.57], [0.0, 0.0, 14.91], [2.48, 2.48, 17.15], [4.96, 2.48, 17.15], [2.48, 4.96, 17.15], [4.96, 4.96, 19.38], [2.48, 2.48, 19.72], [4.96, 4.96, 22.45], [2.48, 2.48, 22.79], [9.92, 9.91, 25.09], [2.47, 9.91, 24.96], [9.91, 2.51, 25.11], [2.5, 2.39, 27.13], [9.9, 9.91, 27.66], [4.95, 9.91, 6.69], [2.49, 7.44, 7.13], [4.96, 9.91, 9.23], [2.48, 9.91, 9.26], [4.96, 7.44, 9.26], [2.48, 7.44, 11.5], [0.0, 4.96, 11.84], [2.48, 7.44, 14.57], [0.0, 4.96, 14.91], [2.48, 7.44, 17.15], [4.96, 7.44, 17.15], [2.48, 9.92, 17.15], [4.96, 9.92, 19.38], [2.48, 7.44, 19.72], [4.96, 9.92, 22.45], [2.48, 7.44, 22.79], [9.91, 4.96, 24.85], [2.44, 4.95, 25.11], [0.01, 7.4, 25.11], [2.57, 7.46, 27.13], [9.89, 4.94, 28.31], [9.91, 4.95, 6.69], [7.44, 2.48, 7.13], [0.0, 4.96, 9.23], [7.44, 4.96, 9.26], [0.01, 2.48, 9.26], [7.44, 2.48, 11.5], [4.96, 0.0, 11.84], [7.44, 2.48, 14.57], [4.96, 0.0, 14.91], [7.44, 2.48, 17.15], [9.92, 2.48, 17.15], [7.44, 4.96, 17.15], [9.92, 4.96, 19.38], [7.44, 2.48, 19.72], [9.92, 4.96, 22.45], [7.44, 2.48, 22.79], [4.96, 9.92, 25.0], [7.45, 0.0, 24.95], [4.95, 2.49, 24.95], [7.35, 2.45, 27.13], [4.97, 0.01, 27.48], [9.91, 9.91, 6.69], [7.44, 7.44, 7.13], [0.0, 9.91, 9.23], [7.44, 9.91, 9.26], [0.01, 7.44, 9.26], [7.44, 7.44, 11.5], [4.96, 4.96, 11.84], [7.44, 7.44, 14.57], [4.96, 4.96, 14.91], [7.44, 7.44, 17.15], [9.92, 7.44, 17.15], [7.44, 9.92, 17.15], [9.92, 9.92, 19.38], [7.44, 7.44, 19.72], [9.92, 9.92, 22.45], [7.44, 7.44, 22.79], [4.95, 4.95, 25.09], [7.47, 4.97, 25.11], [4.96, 7.42, 24.96], [7.4, 7.52, 27.13], [4.94, 4.94, 27.66], [8.35, 2.64, 39.46], [8.74, 0.73, 37.53], [8.35, 2.64, 35.59], [8.75, 0.74, 33.65], [8.37, 2.64, 31.68], [8.7, 0.74, 29.59], [2.25, 3.4, 39.46], [2.63, 1.5, 37.53], [2.25, 3.41, 35.59], [2.62, 1.51, 33.64], [2.26, 3.42, 31.68], [2.65, 1.48, 29.83], [9.88, 4.93, 39.46], [0.34, 3.02, 37.53], [9.88, 4.93, 35.59], [0.34, 3.03, 33.64], [9.88, 4.93, 31.7], [0.34, 3.0, 29.65], [6.07, 4.17, 39.46], [6.45, 2.26, 37.53], [6.06, 4.17, 35.59], [6.45, 2.27, 33.64], [6.08, 4.2, 31.66], [6.42, 2.24, 29.83], [3.78, 5.69, 39.46], [4.16, 3.79, 37.53], [3.78, 5.69, 35.59], [4.16, 3.8, 33.65], [3.77, 5.66, 31.66], [4.16, 3.76, 29.59], [1.49, 7.22, 39.46], [1.87, 5.31, 37.53], [1.49, 7.22, 35.59], [1.87, 5.31, 33.65], [1.47, 7.23, 31.68], [1.9, 5.31, 29.65], [9.12, 8.74, 39.46], [9.5, 6.84, 37.53], [9.12, 8.75, 35.59], [9.5, 6.83, 33.65], [9.15, 8.74, 31.66], [9.5, 6.87, 29.65], [7.59, 6.46, 39.46], [7.97, 4.55, 37.53], [7.59, 6.46, 35.59], [7.98, 4.55, 33.64], [7.59, 6.44, 31.68], [7.95, 4.55, 29.65], [5.3, 7.98, 39.46], [5.68, 6.07, 37.53], [5.3, 7.98, 35.59], [5.69, 6.06, 33.65], [5.31, 7.96, 31.73], [5.69, 6.12, 29.59], [3.01, 9.51, 39.46], [3.4, 7.6, 37.53], [3.01, 9.51, 35.59], [3.39, 7.59, 33.64], [2.99, 9.5, 31.73], [3.42, 7.61, 29.84], [0.73, 1.12, 39.46], [1.11, 9.13, 37.53], [0.72, 1.12, 35.59], [1.09, 9.13, 33.65], [0.69, 1.13, 31.66], [1.15, 9.12, 29.59], [6.83, 0.35, 39.46], [7.21, 8.36, 37.53], [6.83, 0.35, 35.59], [7.22, 8.36, 33.64], [6.85, 0.36, 31.73], [7.2, 8.39, 29.84], [4.54, 1.88, 39.46], [4.92, 9.89, 37.53], [4.54, 1.88, 35.59], [4.92, 9.89, 33.66], [4.53, 1.9, 31.73], [4.91, 9.89, 29.72]], "largest_force_eV_per_A": 0.02}, "notes_on_the_results": {"warnings": ["The Fermi level has reached r²SCAN's own conduction band, whose carriers hold it back, so the barriers are less sure. The edges are read just behind the relaxed atoms.", "A negative barrier's size isn't reliable, since the edges were corrected after the charge had settled, and the k-mesh misses the band's extremum. It means that there is little or no barrier, and that the other is about the gap.", "The crystals have begun to react or mix, and the values include that. These atoms have lost at least half of their shortest bonds to their own crystal, and are bonded to the other: 1 S of Ba₂ZrS₄ (from Zr to Pd)."]}, "run_times": ["structure search with the learned potential PET-MAD and D3 (162 atoms): 296 s on 16 vCPUs (AMD EPYC).", "r²SCAN+rVV10 potentials and edges of a bulk crystal in our DFT code (7 atoms): 7 s on 16 vCPUs (AMD EPYC).", "HSE06 band edges of a bulk crystal in our DFT code (7 atoms): 10 s on 16 vCPUs (AMD EPYC).", "r²SCAN+rVV10 relaxation of a slab in our DFT code, 3 runs (78 to 162 atoms): 47 to 925 s each on 16 vCPUs (AMD EPYC).", "r²SCAN+rVV10 single point of a slab in our DFT code (162 atoms): 292 s on 60 vCPUs (AMD EPYC).", "r²SCAN+rVV10 single point of a slab in our DFT code, 2 runs (78 to 84 atoms): 124 to 138 s each on 16 vCPUs (AMD EPYC)."]}